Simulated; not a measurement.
{"formula": "Sc6Mn5Al7", "space_group": "P6_3/mcm", "property": "orbital make-up of the electronic states", "method": {"name": "r²SCAN, with Löwdin's projections of the states", "program": "our DFT code", "known_error": "In our tests on 61 crystals, our DFT code and VASP agreed within 0.05 eV on a centre and 1 point on a share nine times in ten, but another choice of orbitals often changes a share by 10 to 60% of itself, and typically moves a centre by 0.1 eV, or by 0.3 for an early metal's d and 0.7 for a metal's p."}, "notes": ["Our DFT code projects the states on free atoms' orbitals, made orthogonal by Löwdin's method, and our own script averages over energy, so counts and shares are approximate.", "A shell's centre is the mean energy of the middle 80% of its filled states, over all its element's atoms, and its marks are the means around their 10% and 90% points. Its count includes its share of the bonds, so a formally empty shell has one too.", "Energies are from the Fermi level, and states are counted down to −12 eV, or −17 for Sc 3d and Al 3p. A shell may have gaps between its marks, so its centre is a mean and needn't be a level. Weight in a distant band can pull a mark far out, and the centre too.", "Densities of states are of both spins, and are converged to about 5%, except beside narrow peaks and in dips. Those at the Fermi level are averaged over about 0.1 eV, so beside a steep edge they take in its tail.", "The rest of the states lies in shells that aren't named, such as most elements' outer s, or in no orbital, as between the atoms. Most metals' empty p shells aren't projected on, so their neighbours' counts and shares take in part of that weight.", "The d shell of Sc is wide enough to take in part of the neighbours' states, so its weight in the filled states and at the Fermi level can be too high.", "The remaining notes are on the crystal's structure and ground state.", "r²SCAN can give a metal moments that are too large, or that the real one lacks, and can choose the wrong order."], "caution": "The crystal's structure or ground state is in some doubt; see the notes after the results.", "structure": {"cell": {"a": 9.233, "c": 8.589}, "sites": [["Sc", "12k", 0.3325, 0, 0.0598], ["Mn", "4d", "1/3", "2/3", 0], ["Mn", "6g", 0.8373, 0, 0.25], ["Al", "2b", 0, 0, 0], ["Al", "12j", 0.1659, 0.6754, 0.25]], "relaxed_in": "r²SCAN", "starting_structure": "a guess, made by putting other elements into another crystal's structure, and relaxing or resizing it with learned potentials"}, "values": {"filled_shells": {"Sc 3d": {"electrons_per_atom": 1.8, "centre_eV": -1.45, "lower_mark_eV": -4.3, "upper_mark_eV": -0.2}, "Mn 3d": {"electrons_per_atom": 5.6, "centre_eV": -2.88, "lower_mark_eV": -4.0, "upper_mark_eV": -0.9}, "Al 3p": {"electrons_per_atom": 2.7, "centre_eV": -2.78, "lower_mark_eV": -6.0, "upper_mark_eV": -0.7}}, "states_at_the_fermi_level_per_eV_per_atom": 0.71, "mean_states_per_eV_per_atom_in_ranges_from_the_fermi_level": {"−1.5 to 0 eV": 0.71, "−0.3 to 0 eV": 0.73, "0 to 0.3 eV": 0.69, "0 to 1.5 eV": 0.88}, "shares_at_the_fermi_level_percent": {"Sc 3d": 46, "Mn 3d": 27, "Al 3p": 14, "the rest": 13}, "states_at_the_fermi_level_per_eV_per_atom_of_its_element": {"Sc 3d": 0.97, "Mn 3d": 0.69, "Al 3p": 0.25}}, "ground_state": {"method": "r²SCAN", "program": "our DFT code", "energy_above_hull_meV_per_atom": 0, "magnetic_order": "ferrimagnetic", "kind_of_order_is_decided_in_this_method": false}, "notes_on_the_results": {"notes": ["Within 1.5 eV of the Fermi level the density of states, per eV and atom and averaged over about 0.1 eV, is highest (1.14) at +0.70 eV. Within 1.5 eV of the Fermi level it is lowest (0.60) at −0.75 eV.", "The remaining notes are on the crystal's structure and ground state.", "The magnetic order is undecided, since the lowest states are too close to rank with confidence.", "A non-collinear magnetic order, of which none was calculated, is likely to be lower.", "In its magnetic order, a distortion strains the crystal by up to 0.6% and shifts atoms by up to 0.05 Å, which is averaged out in the structure that is given."]}, "run_times": {"this_property": ["Our DFT code, r²SCAN single point with density of states (36 atoms, 100 k-points, 648-point k-mesh for the density of states, spin-polarised): 5.2 min on 16 vCPUs (AMD EPYC)."]}}